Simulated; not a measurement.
{"material": "P6₃/mmc Zr₃Al₃C₅(0001) on Pbcn CaNb₂O₆(100)", "family": "metals on semiconductors and insulators", "design": {"substrate": "CaNb2O6", "film": "Zr3Al3C5", "fit": 1}, "method": "One abrupt interface between two stoichiometric slabs in vacuum, at 0 K, with the film strained to the substrate. Indices are on the axes of each space group's standard setting. Each crystal was relaxed beforehand in r²SCAN+rVV10 in VASP. The learned potential PET-MAD ranked its faces and endings, and with D3 chose the arrangement, and but for magnetic metals and some other magnets set the film's thinning and inner displacements and each slab's far face, which DFT holds as they are. r²SCAN+rVV10 in our DFT code (PAW, 480 eV, dipole correction) relaxed up to 6 Å on each side of the interface, and the same atoms of each slab alone, for up to three pairs of endings. The values are those of the pair with the highest work of separation less the cost of its two cuts, which is the potential's less what the bare slabs gain in DFT. Band edges are those of the unstrained bulk crystals in HSE06, plus any spin–orbit shift from r²SCAN in VASP, lined up by the atoms' potentials in each slab's middle, and followed to the interface along any field there.", "check_against_measurements": {"summary": "The barriers were compared with published measurements on 249 pairs, whatever face was measured and with a pair's two barriers related by its measured gap, and were 0.45 eV off for electrons and 0.53 for holes (root mean square), with the largest misses on wide gaps. Their differences between two substrates under one metal beat predicting none, though for electrons only narrowly without the gaps of over 5 eV, but those between two metals on one substrate didn't: they were 0.44 eV off against 0.38, though 70% of those measured at 0.2 eV or more had the right sign. The works were compared with those of 62 pairs, mostly from liquid drops on ceramics or glass and then raised by 28% (the median by which the solid metals' calculated surface energies exceed their liquids' measured surface tensions), and were 0.76 J/m² too high on average, most of all on nitrides, SiC and diamond, and their differences were worse than predicting none (1.04 against 0.54 J/m²). The dipole is unchecked. Where two metals' barriers were calculated to differ by 0.65 eV or more, the measured difference was typically a third of that, so a ranking of metals is the calculation's, and may not hold in real contacts. The 25 electron barriers that were calculated at 0.6 eV or less, with 1.5 eV or more for holes, were 0.5 eV too low on average. About a fifth of the library was added after this comparison: most of its magnets, ordered alloys and semimetals, every crystal of over 24 atoms, and those with Pr, Nd or a noble gas. Eleven electron barriers with those metals, seven of them Cr's, were then 0.77 eV off, or 0.43 without Cr on BN, which was 2.2 eV too low. Three more were stopped unfinished.", "properties": {"electron barrier": {"bar": "missed, with an error in a change of substrate of 0.63 eV, against a bar of 0.40 and 1.31 for predicting no change", "least_change_taken_as_resolved": "0.65 eV"}, "hole barrier": {"bar": "missed, with an error in a change of substrate of 0.80 eV, against a bar of 0.40 and 1.71 for predicting no change", "least_change_taken_as_resolved": "0.8 eV"}}, "failed": {"a barrier's change between two metals on one substrate": "an error of 0.44 eV, against a bar of 0.40 and 0.38 for predicting no change", "work of separation": "an error in a change of 1.04 J/m², against a bar of 0.45 and 0.54 for predicting no change"}}, "known_limit": "Against measurements of liquid metals on crystals with a gap, this method's works of separation did worse than predicting no change. They are those of ideal, clean faces, and can be many times the measured ones, above all on diamond, SiC and nitrides.", "warnings": ["Only those faces of CaNb₂O₆ that have small cells were tried, so it may have one of lower energy.", "Nothing tests how far the two crystals would react in time, or whether this interface could be grown. Other faces, endings or oxygen contents can give very different values."], "caution": "Some of these results are doubtful; see the notes after them.", "substrate": {"formula": "CaNb2O6", "space_group": "Pbcn", "lattice_lengths_A": [14.981, 5.737, 5.206], "face": "(100)", "cells_in_the_ending": 1, "outer_planes_before_relaxing": "Ca, O₄ at 1.4 Å, Nb₂ at 2.5 Å (the cut goes through a plane of Ca₂, and leaves it partly filled, with Ca)", "on_the_relaxed_bare_face": "each element's outermost atom lies at a depth of 0.0 Å for Ca, 0.8 Å for O and 2.0 Å for Nb", "hse06_gap_eV": 5.28, "r2scan_rvv10_gap_without_spin_orbit_coupling_eV": 4.18, "spin_orbit_coupling_included": true, "bare_ionisation_energy_eV": 4.62, "bare_electron_affinity_eV": -0.66}, "film": {"formula": "Zr3Al3C5", "space_group": "P6_3/mmc", "lattice_lengths_A": [3.344, 3.344, 27.586], "face": "(0001)", "cells_in_the_ending": 1, "outer_planes_before_relaxing": "Al, C at 0.7 Å, Zr at 2.3 Å", "on_the_relaxed_bare_face": "each element's outermost atom lies at a depth of 0.0 Å for Al, 0.5 Å for C and 2.2 Å for Zr", "note": "The lattice lengths are the unstrained crystal's, and the bare levels the strained film's.", "bare_work_function_eV": 2.78}, "fit": "6 cells of Zr₃Al₃C₅(0001) on 2 of CaNb₂O₆(100), with [1-100] along [010], in 59.7 Å² and 174 atoms; the film is strained by +3.8% and −1.0% in the plane and −0.7% along its normal", "values": {"electron_barrier_eV": 0.92, "hole_barrier_eV": 4.37, "work_of_separation_J_per_m2": 1.96, "shortest_distance_across_A": 1.72, "interface_dipole_eV": 2.53}, "standard_errors": {"electron_barrier_eV": 0.05, "hole_barrier_eV": 0.05, "interface_dipole_eV": 0.05}, "definitions": {"electron_barrier_eV": "The substrate's conduction edge less the Fermi level.", "hole_barrier_eV": "The Fermi level less the substrate's valence edge.", "work_of_separation_J_per_m2": "The energy to part the interface into two relaxed slabs, with the film still strained.", "shortest_distance_across_A": "The shortest distance between an atom of the substrate and one of the film.", "interface_dipole_eV": "How far joining raises the film's levels against the substrate's, from where a common vacuum level puts them.", "standard_errors": "Rough allowances for tied endings, a field in a slab, charge in r²SCAN's bands or a semimetal's gap on the k-mesh. They aren't statistical, and leave out the method's own error."}, "search": ["the learned potential PET-MAD, with D3's dispersion, relaxed 32 placings of 2 pairs of endings, and has a work of separation of 1.96 J/m² for this one", "CaNb₂O₆ ends, before relaxing and in one cell of its face, in Ca, O₄ at 1.4 Å, Nb₂ at 2.5 Å (the cut goes through a plane of Ca₂, and leaves it partly filled, with Ca)", "Zr₃Al₃C₅ ends, before relaxing and in one cell of its face, in Al, C at 0.7 Å, Zr at 2.3 Å"], "other_endings": ["in the same DFT with Zr₃Al₃C₅ ending in AlC, Al at 2.0 Å, C at 2.7 Å, which ranks 1.26 J/m² behind: electron barrier 3.28 eV, hole barrier 2.00 eV, dipole +1.97 eV and work of separation 0.67 J/m², with a bare work function of 4.59 eV for Zr₃Al₃C₅ and Al–O nearest across (its joined cell's furthest atom, of Al, moved 0.80 Å)"], "bonding": "shortest distance across 1.72 Å (Al–O, the film's atom first); contacts within 1.17 times their covalent radii and 0.7 Å of both atoms' shortest: Al–O 13.4 per nm² at 1.72–1.93 Å", "structure": {"cell_A": [[0.0, 5.737, 0.0], [-10.413, 0.0, 0.0], [0.0, 0.0, 48.0]], "symbols": "Ca O O O O Nb Nb O O O O Nb Nb O O O O Ca Ca O O O O Nb Nb O O O O Nb Nb O O O O Ca Ca O O O O Nb Nb O O O O Nb Nb O O O O Ca Ca O O O O Nb Nb O O O O Nb Nb O O O O Ca Ca O O O O Nb Nb O O O O Nb Nb O O O O Ca Ca O O O O Nb Nb O O O O Nb Nb O O O O Ca Al C Al C Zr C Zr C Zr C Al Al C Al C Zr C Zr C Zr C Al Al C Al C Zr C Zr C Zr C Al Al C Al C Zr C Zr C Zr C Al Al C Al C Zr C Zr C Zr C Al Al C Al C Zr C Zr C Zr C Al", "substrate_atoms": 108, "positions_from_the_learned_potential_A": [[-1.23, 4.19, 6.73], [-2.04, 2.34, 7.52], [-4.62, 3.45, 7.65], [-0.14, 0.3, 7.72], [-2.66, 5.35, 7.82], [-1.56, 1.12, 8.71], [-4.16, 4.71, 8.82], [-3.27, 0.84, 9.9], [-0.65, 4.96, 9.95], [-0.65, 2.09, 10.13], [-3.25, 3.67, 10.18], [-4.17, 1.8, 11.32], [-1.56, 3.94, 11.32], [-2.66, 2.48, 12.31], [-0.06, 3.26, 12.31], [-4.72, 0.54, 12.46], [-2.11, 5.2, 12.46], [-1.3, 1.29, 13.79], [-3.9, 4.45, 13.79], [-0.49, 5.2, 15.12], [-3.09, 0.54, 15.12], [-2.54, 3.26, 15.27], [-5.15, 2.48, 15.27], [-1.04, 3.94, 16.26], [-3.64, 1.79, 16.26], [-4.56, 3.66, 17.43], [-1.96, 2.08, 17.43], [-1.96, 4.95, 17.65], [-4.56, 0.79, 17.65], [-3.64, 4.66, 18.81], [-1.04, 1.07, 18.81], [-5.15, 5.35, 19.8], [-2.54, 0.39, 19.8], [-3.09, 3.41, 19.95], [-0.49, 2.33, 19.95], [-3.9, 1.58, 21.28], [-1.3, 4.16, 21.28], [-2.11, 2.33, 22.61], [-4.72, 3.41, 22.61], [-0.06, 0.39, 22.76], [-2.66, 5.35, 22.76], [-1.65, 1.1, 23.83], [-4.2, 4.7, 23.7], [-3.33, 0.76, 25.06], [-0.77, 4.6, 24.9], [-0.22, 1.67, 25.25], [-3.28, 3.63, 25.12], [-4.27, 2.13, 26.27], [-1.4, 3.05, 25.87], [-2.64, 2.79, 27.47], [-10.2, 3.29, 27.31], [-4.73, 0.83, 27.58], [-1.38, 0.05, 27.57], [-3.25, 5.08, 26.94], [-6.43, 4.19, 6.73], [-7.25, 2.34, 7.52], [-9.83, 3.45, 7.65], [-5.35, 0.3, 7.72], [-7.86, 5.35, 7.82], [-6.76, 1.12, 8.71], [-9.36, 4.71, 8.82], [-8.48, 0.84, 9.9], [-5.86, 4.96, 9.95], [-5.86, 2.09, 10.13], [-8.46, 3.67, 10.18], [-9.38, 1.8, 11.32], [-6.77, 3.94, 11.32], [-7.87, 2.48, 12.31], [-5.27, 3.26, 12.31], [-9.92, 0.54, 12.46], [-7.32, 5.2, 12.46], [-6.51, 1.29, 13.79], [-9.11, 4.45, 13.79], [-5.7, 5.2, 15.12], [-8.3, 0.54, 15.12], [-7.75, 3.26, 15.27], [-10.35, 2.48, 15.27], [-6.25, 3.94, 16.26], [-8.85, 1.79, 16.26], [-9.77, 3.66, 17.43], [-7.16, 2.08, 17.43], [-7.16, 4.95, 17.65], [-9.77, 0.79, 17.65], [-8.85, 4.66, 18.81], [-6.25, 1.07, 18.81], [-10.35, 5.35, 19.8], [-7.75, 0.39, 19.8], [-8.3, 3.41, 19.95], [-5.7, 2.33, 19.95], [-9.11, 1.58, 21.28], [-6.51, 4.16, 21.28], [-7.32, 2.33, 22.61], [-9.92, 3.41, 22.61], [-5.27, 0.39, 22.76], [-7.87, 5.35, 22.76], [-6.74, 1.1, 23.77], [-9.44, 4.74, 23.61], [-8.22, 0.89, 25.13], [-5.78, 5.09, 24.94], [-5.85, 2.28, 25.12], [-8.53, 3.91, 25.19], [-8.67, 2.25, 26.44], [-6.78, 4.09, 26.37], [-7.12, 2.54, 27.66], [-5.01, 3.7, 27.25], [-9.29, 1.27, 28.12], [-7.63, 5.23, 27.55], [-9.9, 5.4, 26.67], [-2.96, 4.86, 41.27], [-4.7, 3.94, 41.09], [-4.69, 3.92, 39.12], [-2.96, 4.87, 38.25], [-2.96, 2.98, 36.83], [-4.69, 3.92, 35.59], [-2.95, 4.88, 34.18], [-2.95, 2.97, 32.81], [-4.7, 3.92, 31.53], [-3.03, 4.9, 29.95], [-2.91, 2.95, 29.29], [-6.43, 4.86, 41.27], [-8.17, 3.94, 41.09], [-8.16, 3.92, 39.12], [-6.43, 4.87, 38.25], [-6.43, 2.98, 36.83], [-8.16, 3.92, 35.59], [-6.43, 4.88, 34.19], [-6.42, 2.97, 32.85], [-8.19, 3.91, 31.46], [-6.42, 4.89, 30.07], [-6.42, 2.96, 29.29], [-4.7, 1.99, 41.27], [-6.43, 1.07, 41.09], [-6.43, 1.05, 39.12], [-4.69, 2.01, 38.25], [-4.69, 0.11, 36.83], [-6.43, 1.06, 35.59], [-4.69, 2.02, 34.19], [-4.68, 0.1, 32.84], [-6.48, 1.05, 31.54], [-4.7, 2.07, 30.1], [-4.79, 0.21, 29.31], [-9.9, 4.86, 41.27], [-1.22, 3.94, 41.09], [-1.22, 3.92, 39.12], [-9.9, 4.87, 38.25], [-9.9, 2.98, 36.83], [-1.22, 3.92, 35.59], [-9.89, 4.88, 34.19], [-9.91, 2.97, 32.83], [-1.19, 3.9, 31.51], [-9.9, 4.84, 30.03], [-9.95, 2.8, 29.14], [-8.17, 1.99, 41.27], [-9.9, 1.07, 41.09], [-9.9, 1.05, 39.12], [-8.16, 2.01, 38.25], [-8.16, 0.11, 36.83], [-9.9, 1.06, 35.59], [-8.16, 2.03, 34.2], [-8.17, 0.09, 32.85], [-9.88, 1.04, 31.56], [-8.12, 2.02, 30.27], [-8.2, 0.18, 29.19], [-1.22, 1.99, 41.27], [-2.96, 1.07, 41.09], [-2.96, 1.05, 39.12], [-1.22, 2.01, 38.25], [-1.22, 0.11, 36.83], [-2.96, 1.06, 35.59], [-1.22, 2.02, 34.19], [-1.23, 0.09, 32.82], [-2.96, 1.04, 31.53], [-1.22, 2.01, 30.09], [-1.22, 0.12, 29.28]], "relaxed_positions_A": [[-1.23, 4.19, 6.73], [-2.04, 2.34, 7.52], [-4.62, 3.45, 7.65], [-0.14, 0.3, 7.72], [-2.66, 5.35, 7.82], [-1.56, 1.12, 8.71], [-4.16, 4.71, 8.82], [-3.27, 0.84, 9.9], [-0.65, 4.96, 9.95], [-0.65, 2.09, 10.13], [-3.25, 3.67, 10.18], [-4.17, 1.8, 11.32], [-1.56, 3.94, 11.32], [-2.66, 2.48, 12.31], [-0.06, 3.26, 12.31], [-4.72, 0.54, 12.46], [-2.11, 5.2, 12.46], [-1.3, 1.29, 13.79], [-3.9, 4.45, 13.79], [-0.49, 5.2, 15.12], [-3.09, 0.54, 15.12], [-2.54, 3.26, 15.27], [-5.15, 2.48, 15.27], [-1.04, 3.94, 16.26], [-3.64, 1.79, 16.26], [-4.56, 3.66, 17.43], [-1.96, 2.08, 17.43], [-1.96, 4.95, 17.65], [-4.56, 0.79, 17.65], [-3.64, 4.66, 18.81], [-1.04, 1.07, 18.81], [-5.15, 5.35, 19.8], [-2.54, 0.39, 19.8], [-3.09, 3.41, 19.95], [-0.49, 2.33, 19.95], [-3.9, 1.58, 21.28], [-1.3, 4.16, 21.28], [-2.11, 2.33, 22.61], [-4.72, 3.41, 22.61], [-0.06, 0.39, 22.76], [-2.66, 5.35, 22.76], [-1.65, 1.11, 23.86], [-4.19, 4.69, 23.72], [-3.34, 0.78, 25.1], [-0.77, 4.61, 24.92], [-0.19, 1.68, 25.23], [-3.3, 3.62, 25.12], [-4.31, 2.12, 26.3], [-1.4, 3.04, 25.87], [-2.65, 2.8, 27.47], [-10.2, 3.28, 27.3], [-4.72, 0.81, 27.6], [-1.39, 0.1, 27.6], [-3.23, 5.08, 26.94], [-6.43, 4.19, 6.73], [-7.25, 2.34, 7.52], [-9.83, 3.45, 7.65], [-5.35, 0.3, 7.72], [-7.86, 5.35, 7.82], [-6.76, 1.12, 8.71], [-9.36, 4.71, 8.82], [-8.48, 0.84, 9.9], [-5.86, 4.96, 9.95], [-5.86, 2.09, 10.13], [-8.46, 3.67, 10.18], [-9.38, 1.8, 11.32], [-6.77, 3.94, 11.32], [-7.87, 2.48, 12.31], [-5.27, 3.26, 12.31], [-9.92, 0.54, 12.46], [-7.32, 5.2, 12.46], [-6.51, 1.29, 13.79], [-9.11, 4.45, 13.79], [-5.7, 5.2, 15.12], [-8.3, 0.54, 15.12], [-7.75, 3.26, 15.27], [-10.35, 2.48, 15.27], [-6.25, 3.94, 16.26], [-8.85, 1.79, 16.26], [-9.77, 3.66, 17.43], [-7.16, 2.08, 17.43], [-7.16, 4.95, 17.65], [-9.77, 0.79, 17.65], [-8.85, 4.66, 18.81], [-6.25, 1.07, 18.81], [-10.35, 5.35, 19.8], [-7.75, 0.39, 19.8], [-8.3, 3.41, 19.95], [-5.7, 2.33, 19.95], [-9.11, 1.58, 21.28], [-6.51, 4.16, 21.28], [-7.32, 2.33, 22.61], [-9.92, 3.41, 22.61], [-5.27, 0.39, 22.76], [-7.87, 5.35, 22.76], [-6.73, 1.09, 23.78], [-9.44, 4.75, 23.63], [-8.23, 0.86, 25.12], [-5.81, 5.08, 24.91], [-5.88, 2.29, 25.12], [-8.57, 3.93, 25.22], [-8.66, 2.24, 26.43], [-6.8, 4.12, 26.38], [-7.11, 2.57, 27.67], [-5.0, 3.73, 27.22], [-9.28, 1.29, 28.13], [-7.66, 5.24, 27.56], [-9.93, 5.41, 26.71], [-2.96, 4.84, 41.29], [-4.69, 3.92, 41.11], [-4.69, 3.91, 39.14], [-2.95, 4.86, 38.27], [-2.96, 2.97, 36.85], [-4.69, 3.91, 35.61], [-2.95, 4.88, 34.21], [-2.95, 2.97, 32.84], [-4.7, 3.92, 31.57], [-3.03, 4.9, 29.97], [-2.92, 2.95, 29.31], [-6.43, 4.84, 41.29], [-8.16, 3.92, 41.11], [-8.16, 3.91, 39.14], [-6.42, 4.86, 38.27], [-6.43, 2.97, 36.85], [-8.16, 3.91, 35.61], [-6.43, 4.87, 34.21], [-6.41, 2.97, 32.87], [-8.18, 3.9, 31.49], [-6.42, 4.89, 30.08], [-6.43, 2.96, 29.32], [-4.69, 1.97, 41.29], [-6.43, 1.05, 41.11], [-6.42, 1.04, 39.14], [-4.69, 1.99, 38.27], [-4.69, 0.1, 36.85], [-6.43, 1.04, 35.61], [-4.7, 2.01, 34.22], [-4.68, 0.09, 32.86], [-6.47, 1.05, 31.57], [-4.7, 2.07, 30.12], [-4.78, 0.2, 29.34], [-9.9, 4.84, 41.29], [-1.22, 3.92, 41.11], [-1.22, 3.91, 39.14], [-9.9, 4.86, 38.27], [-9.9, 2.97, 36.85], [-1.22, 3.91, 35.61], [-9.89, 4.88, 34.21], [-9.91, 2.97, 32.85], [-1.18, 3.89, 31.53], [-9.9, 4.85, 30.04], [-9.96, 2.79, 29.14], [-8.16, 1.97, 41.29], [-9.9, 1.05, 41.11], [-9.9, 1.04, 39.14], [-8.16, 1.99, 38.27], [-8.16, 0.1, 36.85], [-9.9, 1.04, 35.61], [-8.16, 2.01, 34.22], [-8.17, 0.1, 32.87], [-9.88, 1.04, 31.57], [-8.11, 2.02, 30.29], [-8.21, 0.19, 29.21], [-1.22, 1.97, 41.29], [-2.96, 1.05, 41.11], [-2.95, 1.04, 39.14], [-1.22, 1.99, 38.27], [-1.22, 0.1, 36.85], [-2.96, 1.04, 35.61], [-1.22, 2.01, 34.21], [-1.23, 0.09, 32.84], [-2.96, 1.05, 31.56], [-1.23, 2.02, 30.11], [-1.23, 0.13, 29.31]], "largest_force_eV_per_A": 0.198}, "notes_on_the_results": {"warnings": ["The slab of CaNb₂O₆ carries a field, by which its levels are put 0.36 eV lower at the interface than in its middle. The values are less sure for that.", "CaNb₂O₆'s bare levels, and so the dipole, are those of its partly filled plane, and may be far from a real surface's. So may the line-up, where the crystals hardly bond.", "Zr₃Al₃C₅ has few states at its Fermi level, which its faces, strain or doping can therefore move, and it's calculated without spin–orbit coupling.", "The joined cell has rearranged, moving an atom of Ca in CaNb₂O₆ by 2.4 Å, and another search could end elsewhere.", "The crystals have begun to react or mix, and the values include that. These atoms have lost at least half of their shortest bonds to their own crystal, and are bonded to the other: 1 O of CaNb₂O₆ (from Nb to Al)."]}, "run_times": ["structure search with the learned potential PET-MAD and D3 (174 atoms): 540 s on 16 vCPUs (AMD EPYC).", "r²SCAN+rVV10 potentials and edges of a bulk crystal in our DFT code (36 atoms): 12 s on 16 vCPUs (AMD EPYC).", "HSE06 band edges of a bulk crystal in our DFT code (36 atoms): 21 s on 60 vCPUs (AMD EPYC).", "r²SCAN+rVV10 relaxation of a slab in our DFT code (174 atoms): 2,969 s on 16 vCPUs (AMD EPYC).", "r²SCAN+rVV10 single point of a slab in our DFT code (174 atoms): 3,350 s on 60 vCPUs (Intel Xeon).", "r²SCAN+rVV10 relaxation of a slab in our DFT code, 4 runs (66 to 174 atoms): 52 to 552 s each on 16 vCPUs (AMD EPYC, Intel Xeon).", "r²SCAN+rVV10 single point of a slab in our DFT code, 3 runs (108 to 174 atoms): 150 to 373 s each on 60 vCPUs (Intel Xeon).", "r²SCAN+rVV10 single point of a slab in our DFT code, 2 runs (66 atoms): 107 to 130 s each on 16 vCPUs (Intel Xeon)."]}